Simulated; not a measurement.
{"title": "Ordered monolayers of R–COOH (R = octadecyl) on bare rutile TiO₂(110)", "method": "Plane-wave PAW DFT in VASP 6.6.1, at 0 K with no vibrations. rev-vdW-DF2 relaxed the structures, and r²SCAN+rVV10, optB88-vdW and BEEF-vdW are single points on those. The three vdW-DFs use VASP's recommended PAW datasets at 500 eV, and r²SCAN+rVV10 harder ones at 600 eV. The single points have real-space projectors, a dipole correction and on a metal a finer mesh of k-points than the relaxations. Smearing is Gaussian, of 0.15 eV on a metal and otherwise 0.03, and energies are extrapolated to none. At each density, rigid molecules with extended chains were packed from random starts, the learned potential PET-MAD-S with D3 relaxed and varied the best of those, and DFT relaxed the lowest few. The free molecule is the lowest of up to four conformers, with its chain extended. A second search on the potential began from the lowest arrangements of the heads and their protons that it had found with ethyl tails.", "known_errors": "This kind of calculation missed our marks against measured monolayers, each of which was compared at its measured density, or else at the one with the lowest energy per molecule. For 33 layers the change of work function was off by 0.5 to 0.6 eV (69 to 87%, by the functional), mostly too negative, which is about as poor as guessing one value. Only 8 of those were measured from a clean face, and there rev-vdW-DF2 was off by 0.4 eV (56%). The tilts of 22 were off by 23° (109%), mostly too large. The thicknesses of 13 were off by 18%, and the densities of 18 by 19%, both mostly too small. The energies are unchecked. A second, harder search of 55 random layers found a packing over 0.1 eV lower for 3 of them, by up to 0.3 eV (16%). It moved their changes of work function, which depend strongly on the packing, by about 0.14 eV (12%) on average, and by up to 1.6 eV. Finer k-points moved 16 layers' energies by at most 0.02 eV (0.3% on average). The layer is a perfect crystal with at most three molecules in its cell, on a flat face. So small a cell can space the heads unevenly, which overstates a layer's crowding. A real layer has disordered chains, domains and pinholes, and may rebuild the face, as thiolates do on Cu, Ag and Au by binding adatoms. The search started from the stated form of the head, with acidic protons free to move, so another form may be lower. No barrier to forming the layer, or to its falling apart, was calculated. The energies leave out the entropy that a gas loses on binding, and any solvent, so they don't by themselves say which density forms. ", "face": {"name": "bare rutile TiO₂(110)", "made": "The slab was cut from the bulk crystal, with 3 trilayers, of which the lowest is held. Its back has split water, which stands in for the crystal below. It keeps the lattice constants of r²SCAN+rVV10, and was relaxed again in each layer's own cell.", "caveat": "Binding on this face swings with the number of layers. On the bare slab, split water is bound about 0.1 eV (8%) more strongly than the mean for six and seven layers, and NH₃ within 2% of it. The slab's highest filled level lies in its lower half, about 0.3 eV inside the upper half's gap."}, "molecule": {"formula": "C₁₉H₃₈O₂", "smiles": "OC(=O)CCCCCCCCCCCCCCCCCC", "R": "octadecyl"}, "equation": "R–COOH → RCOO* + H*", "notation": "* marks what is on the face, and a negative energy is downhill from the clean face and the gas. The H* is on one of the face's anions. A tilt is from the face's normal, and the thickness runs from the clean face's highest atom to each molecule's highest, both other than H, and is averaged over the cell's molecules. The change of work function is that of the vacuum level over the face, against that under the slab. It leaves out band bending.", "layers": [{"molecules_per_nm²": 5.23, "area_per_molecule_Å²": 19.1, "molecules_in_the_cell": 2, "k_points": "3×3", "energy_of_the_equation_per_molecule_eV": {"rev-vdW-DF2": -2.8, "r²SCAN+rVV10": -2.92, "optB88-vdW": -3.54, "BEEF-vdW": -2.1}, "energy_per_area_in_rev-vdW-DF2_eV_per_nm²": -14.6, "change_of_work_function_eV": {"rev-vdW-DF2": -2.1, "r²SCAN+rVV10": -2.14, "optB88-vdW": -2.09, "BEEF-vdW": -2.01}, "tilt_of_each_tail_degrees": [26, 26], "thickness_Å": 22.9, "gauche_bonds_within_the_cell's_tails": 0, "each_molecule's_bonds_to_the_face_Å": ["none", "O–Ti 2.05, O–Ti 2.10"], "packings_relaxed_with_the_potential": 476, "DFT's_other_packings_above_it_eV_per_molecule": [0.09, 0.23], "notes_on_the_results": {"doubts": ["Not every molecule has a bond to the face, going by distances.", "Protons moved as it relaxed. In each cell the molecules have given 1 to the face, where by the equation they give 2. The values are of the relaxed structure."]}}, {"molecules_per_nm²": 3.49, "area_per_molecule_Å²": 28.7, "molecules_in_the_cell": 2, "k_points": "2×3", "energy_of_the_equation_per_molecule_eV": {"rev-vdW-DF2": -3.02, "r²SCAN+rVV10": -3.22, "optB88-vdW": -3.75, "BEEF-vdW": -2.35}, "energy_per_area_in_rev-vdW-DF2_eV_per_nm²": -10.5, "change_of_work_function_eV": {"rev-vdW-DF2": -1.31, "r²SCAN+rVV10": -1.32, "optB88-vdW": -1.3, "BEEF-vdW": -1.21}, "tilt_of_each_tail_degrees": [52, 52], "thickness_Å": 15.8, "gauche_bonds_within_the_cell's_tails": 0, "each_molecule's_bonds_to_the_face_Å": ["O–Ti 2.04, O–Ti 2.12", "O–Ti 1.96"], "packings_relaxed_with_the_potential": 476, "DFT's_other_packings_above_it_eV_per_molecule": [0.01, 0.16]}, {"molecules_per_nm²": 2.61, "area_per_molecule_Å²": 38.3, "molecules_in_the_cell": 1, "k_points": "3×3", "energy_of_the_equation_per_molecule_eV": {"rev-vdW-DF2": -3.09, "r²SCAN+rVV10": -3.32, "optB88-vdW": -3.79, "BEEF-vdW": -2.45}, "energy_per_area_in_rev-vdW-DF2_eV_per_nm²": -8.1, "change_of_work_function_eV": {"rev-vdW-DF2": -1.43, "r²SCAN+rVV10": -1.47, "optB88-vdW": -1.42, "BEEF-vdW": -1.34}, "tilt_of_each_tail_degrees": [63], "thickness_Å": 12.8, "gauche_bonds_within_the_cell's_tails": 0, "each_molecule's_bonds_to_the_face_Å": ["O–Ti 2.06, O–Ti 2.09"], "packings_relaxed_with_the_potential": 239, "DFT's_other_packings_above_it_eV_per_molecule": [0.0, 0.06, 0.07]}], "between_the_densities": {"molecules_per_nm²_with_the_lowest_energy_per_molecule": {"rev-vdW-DF2": 2.61, "r²SCAN+rVV10": 2.61, "optB88-vdW": 2.61, "BEEF-vdW": 2.61}, "one_density_is_within_0.05_eV_of_the_lowest_in_every_method": true, "energy_of_each_added_molecule_eV": {"from 2.61 to 3.49 per nm²": {"rev-vdW-DF2": -2.8, "r²SCAN+rVV10": -2.9, "optB88-vdW": -3.6, "BEEF-vdW": -2.0}, "from 3.49 to 5.23 per nm²": {"rev-vdW-DF2": -2.4, "r²SCAN+rVV10": -2.3, "optB88-vdW": -3.1, "BEEF-vdW": -1.6}}, "note": "An added molecule's energy is a small difference between two layers, which magnifies their errors several times."}, "structure_of_one_layer": {"molecules_per_nm²": 3.49, "cell_Å": [[-8.591, 1.743, 0.0], [1.449, -6.973, 0.0], [0.0, 0.0, 54.0]], "atoms_Å": ["O -8.49 1.58 1.39 held", "H -6.45 -4.73 1.00 held", "O -4.30 0.87 2.00 held", "H -3.32 -5.46 1.43 held", "Ti -4.76 -3.49 3.27 held", "Ti -1.66 -5.23 3.27 held", "O -1.94 0.15 3.27 held", "O -2.82 -3.64 3.27 held", "O -4.30 0.87 4.54 held", "O -8.57 1.74 5.30", "Ti -4.29 0.86 6.61", "Ti -3.56 -2.63 6.57", "O -2.39 -4.22 6.56", "O -0.90 -6.26 6.55", "O -8.58 1.74 7.86", "O -4.31 0.87 8.55", "Ti -8.61 1.76 9.77", "Ti -1.71 -5.28 9.90", "O -1.94 0.16 9.75", "O -2.77 -3.63 9.87", "O -4.26 0.85 11.10", "O -4.66 -3.65 1.39 held", "H -4.07 -2.98 1.00 held", "O -0.47 -4.36 2.00 held", "H -0.94 -3.72 1.43 held", "Ti -2.38 -1.74 3.27 held", "Ti 0.72 -3.49 3.27 held", "O -6.70 -3.33 3.27 held", "O -0.44 -1.90 3.27 held", "O -0.47 -4.36 4.54 held", "O -4.74 -3.50 5.31", "Ti -0.46 -4.38 6.59", "Ti -1.17 -0.89 6.52", "O -0.01 -2.47 6.55", "O -7.10 -2.78 6.54", "O -4.75 -3.50 7.89", "O -0.44 -4.36 8.53", "Ti -4.75 -3.52 9.86", "Ti -7.87 -1.70 9.72", "O -6.68 -3.36 9.91", "O -0.41 -1.92 9.79", "O -0.41 -4.39 11.15", "O -2.28 -1.90 1.39 held", "H -1.69 -1.24 1.00 held", "O -6.68 -0.87 2.00 held", "H -7.15 -0.23 1.43 held", "Ti 0.00 0.00 3.27 held", "Ti -5.49 0.00 3.27 held", "O -4.32 -1.59 3.27 held", "O -5.20 -5.38 3.27 held", "O -6.68 -0.87 4.54 held", "O -2.37 -1.76 5.30", "Ti -6.66 -0.87 6.58", "Ti -5.94 -4.35 6.55", "O -6.22 1.01 6.56", "O -4.72 -1.03 6.55", "O -2.36 -1.75 7.85", "O -6.64 -0.90 8.54", "Ti -2.39 -1.75 9.78", "Ti -5.45 0.02 9.99", "O -4.29 -1.61 9.87", "O -5.22 -5.42 9.90", "O -6.67 -0.93 11.13", "O -2.13 -1.57 11.80", "C -1.23 -0.92 12.42", "O -0.36 -0.16 11.86", "C -1.16 -1.14 13.91", "C -0.28 -2.38 14.19", "C -0.13 -2.72 15.67", "C 0.83 -3.89 15.88", "C 1.00 -4.34 17.33", "C 1.99 -5.49 17.47", "C 2.19 -6.01 18.89", "C 3.19 -7.16 18.98", "C 3.36 -7.70 20.40", "C 4.36 -8.85 20.51", "C 4.51 -9.37 21.94", "C 5.51 -10.52 22.07", "C 5.66 -11.04 23.50", "C 6.66 -12.18 23.64", "C 6.80 -12.69 25.08", "C 7.80 -13.84 25.23", "C 7.94 -14.34 26.66", "C 8.95 -15.48 26.80", "H -2.18 -1.31 14.30", "H -0.73 -0.25 14.40", "H 0.72 -2.21 13.75", "H -0.71 -3.24 13.65", "H -1.13 -2.95 16.10", "H 0.24 -1.83 16.22", "H 0.47 -4.75 15.28", "H 1.81 -3.63 15.46", "H 0.02 -4.64 17.75", "H 1.34 -3.48 17.95", "H 2.97 -5.17 17.06", "H 1.65 -6.33 16.83", "H 2.53 -5.17 19.54", "H 1.21 -6.33 19.30", "H 2.85 -7.98 18.32", "H 4.17 -6.83 18.59", "H 3.69 -6.87 21.06", "H 2.38 -8.03 20.79", "H 5.35 -8.52 20.13", "H 4.04 -9.68 19.85", "H 4.83 -8.54 22.60", "H 3.52 -9.70 22.32", "H 6.50 -10.20 21.69", "H 5.20 -11.36 21.41", "H 5.97 -10.20 24.16", "H 4.67 -11.37 23.88", "H 7.65 -11.86 23.27", "H 6.35 -13.02 22.99", "H 7.12 -11.85 25.73", "H 5.81 -13.01 25.46", "H 7.48 -14.68 24.58", "H 8.79 -13.52 24.85", "H 8.24 -13.49 27.31", "H 6.95 -14.67 27.03", "H 9.02 -15.84 27.84", "H 9.96 -15.15 26.49", "H 8.66 -16.34 26.18", "O -6.20 -2.45 13.05", "C -5.38 -3.39 12.88", "O -4.66 -3.52 11.82", "C -5.21 -4.47 13.91", "C -3.79 -4.66 14.46", "C -3.74 -5.97 15.25", "C -2.48 -6.19 16.09", "C -2.52 -7.54 16.81", "C -1.34 -7.78 17.76", "C -1.41 -9.14 18.44", "C -0.24 -9.41 19.39", "C -0.29 -10.79 20.04", "C 0.89 -11.06 20.97", "C 0.85 -12.45 21.61", "C 2.04 -12.73 22.53", "C 2.00 -14.11 23.17", "C 3.18 -14.38 24.10", "C 3.15 -15.77 24.74", "C 4.33 -16.05 25.67", "C 4.30 -17.45 26.29", "C 5.49 -17.73 27.21", "H -5.50 -5.40 13.39", "H -5.92 -4.29 14.73", "H -3.52 -3.81 15.12", "H -3.06 -4.68 13.63", "H -3.85 -6.81 14.53", "H -4.61 -6.02 15.92", "H -1.58 -6.12 15.45", "H -2.39 -5.37 16.84", "H -2.55 -8.35 16.05", "H -3.46 -7.62 17.37", "H -1.33 -6.98 18.53", "H -0.39 -7.68 17.20", "H -2.36 -9.23 19.00", "H -1.44 -9.94 17.66", "H 0.71 -9.30 18.83", "H -0.23 -8.63 20.18", "H -1.24 -10.90 20.60", "H -0.32 -11.56 19.25", "H 0.91 -10.30 21.77", "H 1.83 -10.94 20.41", "H -0.09 -12.58 22.17", "H 0.83 -13.22 20.81", "H 2.06 -11.96 23.33", "H 2.98 -12.60 21.97", "H 1.05 -14.24 23.73", "H 1.98 -14.88 22.37", "H 3.21 -13.62 24.90", "H 4.13 -14.26 23.54", "H 2.20 -15.90 25.30", "H 3.13 -16.54 23.94", "H 5.27 -15.92 25.11", "H 4.34 -15.29 26.48", "H 3.35 -17.58 26.84", "H 4.28 -18.20 25.47", "H 5.46 -18.75 27.61", "H 5.50 -17.03 28.06", "H 6.44 -17.61 26.66", "H -6.40 -1.56 11.95", "H 0.10 -4.93 11.79"]}, "run_times": ["rev-vdW-DF2 relaxation of a molecule in VASP, with the learned potential PET-MAD-S choosing the steps, 2 runs (59 atoms): 527 to 528 s each on 32 vCPUs (AMD EPYC).", "single points of a molecule in VASP, in rev-vdW-DF2, optB88-vdW, BEEF-vdW (59 atoms): 360 s on 32 vCPUs (Intel Xeon).", "single points of a molecule in VASP, in r²SCAN+rVV10 (59 atoms): 431 s on 32 vCPUs (AMD EPYC).", "search over packings with the learned potential PET-MAD-S and D3, 12 runs (64 to 181 atoms): 922 to 2,570 s each on 32 vCPUs (AMD EPYC).", "rev-vdW-DF2 relaxation in VASP, with the learned potential PET-MAD-S choosing the steps, 13 runs (63 to 181 atoms): 548 to 3,643 s each on 32 vCPUs (AMD EPYC, Intel Xeon).", "rev-vdW-DF2 relaxation in VASP, with the learned potential PET-MAD-S choosing the steps, 4 runs (42 atoms): 776 to 1,154 s each on 16 vCPUs (AMD EPYC).", "single points in VASP, in rev-vdW-DF2, optB88-vdW, BEEF-vdW, 4 runs (63 to 181 atoms): 666 to 1,123 s each on 32 vCPUs (AMD EPYC, Intel Xeon).", "single points in VASP, in r²SCAN+rVV10, 5 runs (42 to 181 atoms): 932 to 3,145 s each on 32 vCPUs (AMD EPYC, Intel Xeon).", "single points in VASP, in rev-vdW-DF2, with spin, 3 runs (101 to 181 atoms): 670 to 1,513 s each on 32 vCPUs (AMD EPYC).", "single points in VASP, in rev-vdW-DF2, optB88-vdW, BEEF-vdW (42 atoms): 772 s on 16 vCPUs (AMD EPYC).", "search over packings with the learned potential PET-MAD-S and D3, 6 runs (53 to 101 atoms): 231 to 1,082 s each on 16 vCPUs (AMD EPYC, Intel Xeon)."]}